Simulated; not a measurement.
{"property": "how strain changes a point defect's energies", "host": "4H-SiC", "formula": "SiC", "defect": "Al on a site of Si paired with N on a site of C", "symbol": "Al_Si–N_C", "method": "Plane-wave PAW DFT, in a supercell of 160 sites with one k-point away from Γ, Gaussian smearing of 0.01 eV and no symmetry, at 0 K and without vibrations, dispersion or spin–orbit coupling. Each charge starts from its own lowest site, structure and spin, which a search of many sites, rebonded shapes and random moves had found in r²SCAN and HSE06, without strain and with an older build. HSE06 relaxed the atoms to 0.005 eV/Å without strain, and to 0.01 at each strain of the series. DD-r²SCAN and r²SCAN each moved the atoms again, without strain. Each method has its own lattice and elastic constants, and its cutoff's middle is 510 eV in HSE06, 570 eV in DD-r²SCAN and 570 eV in r²SCAN. DD-r²SCAN is a dielectric-dependent global hybrid on r²SCAN, whose 15.1% of exact exchange is the inverse of r²SCAN's optical permittivity. G₀W₀ gives only the slope of the host's gap, on r²SCAN's orbitals and lattice and among 6×6×2 k-points. Each relaxed cell was searched for lower electronic states. A strained one starts from the unstrained structure and magnetic order, so another form may come lower under strain. Dipoles come from the stress less the perfect supercell's, averaged over the defect's own symmetry.", "known_error": "Against measurements, and as a share of their mean size, HSE06 missed the volumes of 12 dopants in Si, Ge, GaAs and diamond by 20% on average, the pressure shifts of 16 levels in Si, Ge, GaAs and InP by 19%, and the traceless dipoles of 6 defects in Si and diamond by 26%, with every clear sign right. Most of those levels' shifts are largely the band's own. No other host was checked, and so no oxide or nitride.", "definitions": "Strain and stress are positive in tension. The conventional cell's a lies along x and its b in the plane of x and y, and tensors are listed as xx, yy, zz, yz, xz and xy. The elastic dipole is minus the formation energy's slope in the strain, with the atoms' chemical potentials fixed. The relaxation volume is that energy's slope in the pressure, where 1 Å³ is 6.24 meV/GPa. It's the crystal's change of volume at a fixed number of sites. An atom's listed neighbours are only its nearest, and may leave out bonds that are over about a tenth longer. Under biaxial strain the crystal is a film on the named plane with a free face, and under uniaxial stress a bar along the named direction with free sides, both by linear elasticity. Slopes are for the printed orientation under each equivalent plane or direction. The series takes at each sign the one that lowers the energy most, as if the defect could turn. The values hold only for the printed form and its copies under the host's symmetry. Any form on an unlike site or along an unlike bond (basal instead of along c, or the reverse) wasn't strained, though it can lie close in energy and have slopes of the other sign.", "notes": [], "host_crystal": {"space_group": "P6_3mc", "a_b_c_Å": {"HSE06": [3.073, 3.073, 10.056], "DD-r²SCAN": [3.069, 3.069, 10.048], "r²SCAN": [3.078, 3.078, 10.077]}, "volume_per_atom_Å3": {"HSE06": 10.28, "DD-r²SCAN": 10.25, "r²SCAN": 10.33}, "bulk_modulus_GPa": {"HSE06": 232, "DD-r²SCAN": 235, "r²SCAN": 227}, "elastic_constants_in_HSE06_GPa": {"C11": 528, "C12": 115, "C13": 57, "C33": 577, "C44": 171, "C66": 207}, "band_gap_eV": {"HSE06": 3.15, "DD-r²SCAN": 3.51, "r²SCAN": 2.61}, "gap_under_pressure_meV_per_GPa": {"HSE06": 2.3, "DD-r²SCAN": 3.0, "r²SCAN": 2.3, "G₀W₀": 4.4}}, "states": [{"charge": 0, "net_spin_μB": 0, "structure_in_HSE06": {"point_group_within_0.1_Å": "m", "in_words": "One Al has 3 C at 1.96 Å and 1 N at 2.00 Å, and lies on a site of Si, which in the perfect crystal has 4 neighbours at a mean 1.88 Å. One N has 3 Si at 1.85 to 1.86 Å and 1 Al at 2.00 Å, and lies on a site of C, which in the perfect crystal has 4 neighbours at a mean 1.88 Å.", "nearest_atoms_Å": ["Al 0.00 0.94 0.33", "N 0.00 -0.94 -0.33", "Si 1.54 -1.75 0.33", "Si -1.54 -1.75 0.33", "Si 0.00 -0.86 -2.19", "C 1.61 1.85 -0.32", "C -1.61 1.85 -0.32", "C 0.00 0.92 2.29"]}, "Bader_charges_and_volumes_in_HSE06": "Al +2.40 e and 4.1 Å³; N -2.41 e and 14.9 Å³; the perfect host's C -2.86 e and 16.3 Å³; the perfect host's Si +2.86 e and 4.3 Å³", "elastic_dipole_eV": {"HSE06": [0.8, 1.5, -0.2, 0.3, 0.0, 0.0], "DD-r²SCAN": [0.8, 1.4, -0.3, 0.3, 0.0, 0.0], "r²SCAN": [0.8, 1.4, -0.2, 0.3, 0.0, 0.0]}, "relaxation_volume_Å3": {"HSE06": 0.5, "DD-r²SCAN": 0.4, "r²SCAN": 0.5}, "slopes_of_the_formation_energy": {"meV_per_%_of_biaxial_strain": {"(0 0 1)": {"HSE06": -23, "DD-r²SCAN": -22, "r²SCAN": -22}}, "meV_per_%_of_strain_under_uniaxial_stress": {"[1 0 0]": {"HSE06": -5, "DD-r²SCAN": -5, "r²SCAN": -6}, "[1 1 0], [0 1 0]": {"HSE06": -11, "DD-r²SCAN": -11, "r²SCAN": -11}}}}], "agreement_of_the_methods": "Each of the defect's volumes and slopes has 3 methods. Of the 2 that aren't close to zero, they agree on every sign, and their range is a median 5% of the largest size. With r²SCAN in a supercell of 320 sites with its own shape and k-point, the relaxation volume of the charge 0 is 0.5 Å³ against 0.5, which differs by 0% of the host's volume per atom. Its dipole's components change by up to 0.0 eV and its principal values by 0.0, of at most 1.4.", "series_in_HSE06": {"hydrostatic_pressure": {"volume_change_%": [-1.5, 0.0, 1.5], "pressure_GPa": [3.6, 0.0, -3.38], "band_gap_eV": [3.153, 3.146, 3.138], "charge_0": {"change_in_formation_energy_meV": [10, 0, -11], "mean_distance_from_Al_to_its_3_nearest_C_Å": [1.948, 1.958, 1.969], "mean_distance_from_N_to_its_3_nearest_Si_Å": [1.847, 1.857, 1.866]}}, "biaxial_strain_on_(0 0 1)": {"strain_%": [-2.0, -1.0, 0.0, 1.0, 2.0], "stress_GPa": [-13.7, -6.58, 0.0, 6.06, 11.62], "volume_change_per_unit_strain": 1.8, "band_gap_eV": [2.986, 3.073, 3.146, 3.145, 3.042], "charge_0": {"change_in_formation_energy_meV": [39, 22, 0, -25, -54], "mean_distance_from_Al_to_its_3_nearest_C_Å": [1.935, 1.947, 1.958, 1.97, 1.981], "mean_distance_from_N_to_its_3_nearest_Si_Å": [1.838, 1.848, 1.857, 1.866, 1.875]}}, "uniaxial_stress_along_[1 0 0]_unless_another_is_named": {"strain_%": [-1.0, 0.0, 1.0], "stress_GPa": [-5.12, 0.0, 4.87], "volume_change_per_unit_strain": 0.71, "band_gap_eV": [3.04, 3.146, 3.069], "charge_0": {"direction": ["[1 0 0]", null, "[1 1 0]"], "change_in_formation_energy_meV": [4, 0, -13], "mean_distance_from_Al_to_its_3_nearest_C_Å": [1.952, 1.958, 1.962], "mean_distance_from_N_to_its_3_nearest_Si_Å": [1.851, 1.857, 1.859]}}}, "run_times": ["HSE06 relaxation and search for lower states of the perfect supercell, in the DFT code (160 atoms): 21 s on one H100.", "HSE06 relaxation and search for lower states, in the DFT code (160 atoms): 23 s on one H100.", "HSE06 relaxations and searches for lower states under strain of the perfect supercell, in the DFT code, 4 runs (160 atoms): 33 to 60 s each on one H200.", "HSE06 relaxations and searches for lower states under strain, in the DFT code (160 atoms): 122 s on one H100.", "DD-r²SCAN relaxation and search for lower states of the perfect supercell, in the DFT code (160 atoms): 26 s on one H100.", "DD-r²SCAN relaxation and search for lower states, in the DFT code (160 atoms): 28 s on one H100.", "r²SCAN relaxation and search for lower states of the perfect supercell, in the DFT code (160 atoms): 89 s on 8 vCPUs (AMD EPYC).", "r²SCAN relaxation and search for lower states, in the DFT code (160 atoms): 98 s on 8 vCPUs (AMD EPYC 9755).", "r²SCAN relaxation and search for lower states of the perfect supercell, in the DFT code (320 atoms): 162 s on 16 vCPUs (AMD EPYC).", "r²SCAN relaxation and search for lower states, in the DFT code (320 atoms): 229 s on 16 vCPUs (AMD EPYC 9755)."]}